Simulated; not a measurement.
{"material": "F-43m ZnS(110) on Pnnm OsSb₂(110)", "family": "junctions of semiconductors and insulators", "design": {"substrate": "OsSb2", "film": "ZnS", "fit": 1}, "method": "One abrupt interface between two stoichiometric slabs in vacuum, at 0 K, with the film strained to the substrate. Indices are on the axes of each space group's standard setting. Each crystal was relaxed beforehand in r²SCAN+rVV10 in VASP. The learned potential PET-MAD ranked its faces and endings, and with D3 chose the arrangement, and but for magnetic metals and some other magnets set the film's thinning and inner displacements and each slab's far face, which DFT holds as they are. r²SCAN+rVV10 in our DFT code (PAW, 480 eV, dipole correction) relaxed up to 6 Å on each side of the interface, and the same atoms of each slab alone, for up to three pairs of endings. The values are those of the pair with the highest work of separation less the cost of its two cuts, which is the potential's less what the bare slabs gain in DFT. Band edges are those of the unstrained bulk crystals in HSE06, plus any spin–orbit shift from r²SCAN in VASP, lined up by the atoms' potentials in each slab's middle, and followed to the interface along any field there.", "check_against_measurements": {"summary": "The valence offsets were compared with published measurements on 103 pairs, whatever face was measured, and the conduction offsets on 40, many of them derived from measured gaps. They were 0.91 and 0.93 eV off (root mean square). Half of the valence offsets were within 0.38 eV, but 19 missed by over 1 eV, and the worst by 3.9 eV. Sorted afterwards, those with a face that is said to be made neutral by a partly filled plane, or with a warning of a field, did no better than predicting no change, and those with a gap of over 6 eV were about 1.2 eV off. The work and the dipole are unchecked. About a fifth of the library was added after this comparison: most of its magnets, ordered alloys and semimetals, every crystal of over 24 atoms, and those with Pr, Nd or a noble gas.", "properties": {"valence offset": {"bar": "missed, with a mean error in a change of 0.92 eV, against a bar of 0.35 and 1.76 for predicting no change", "least_change_taken_as_resolved": "0.95 eV"}, "conduction offset": {"bar": "missed, with a mean error in a change of 0.70 eV, against a bar of 0.35 and 1.42 for predicting no change", "least_change_taken_as_resolved": "0.95 eV"}}}, "known_limit": "Our DFT code often warns that a k-mesh, which is shifted off Γ, lacks the crystal's symmetry. For 107 bulk crystals with that warning, the HSE06 gaps were within 0.1 eV of VASP's. Its effect on the slabs is untested.", "warnings": ["Nothing tests how far the two crystals would react in time, or whether this interface could be grown. Other faces, endings or oxygen contents can give very different values."], "caution": "Some of these results are doubtful; see the notes after them.", "substrate": {"formula": "OsSb2", "space_group": "Pnnm", "lattice_lengths_A": [5.95, 6.703, 3.226], "face": "(110)", "cells_in_the_ending": 1, "outer_planes_before_relaxing": "Sb, Sb at 1.3 Å, Os₂ at 2.0 Å, Sb at 2.8 Å", "on_the_relaxed_bare_face": "each element's outermost atom lies at a depth of 0.0 Å for Sb and 1.6 Å for Os", "hse06_gap_eV": 0.88, "r2scan_rvv10_gap_without_spin_orbit_coupling_eV": 0.51, "spin_orbit_coupling_included": true, "bare_ionisation_energy_eV": 5.17, "bare_electron_affinity_eV": 4.28}, "film": {"formula": "ZnS", "space_group": "F-43m", "lattice_lengths_A": [5.37, 5.37, 5.37], "face": "(110)", "cells_in_the_ending": 1, "outer_planes_before_relaxing": "ZnS, ZnS at 1.9 Å", "on_the_relaxed_bare_face": "each element's outermost atom lies at a depth of 0.0 Å for S and 0.6 Å for Zn", "note": "The lattice lengths are the unstrained crystal's, and the bare levels the strained film's.", "hse06_gap_eV": 3.4, "r2scan_rvv10_gap_without_spin_orbit_coupling_eV": 2.7, "spin_orbit_coupling_included": true, "bare_ionisation_energy_eV": 6.78, "bare_electron_affinity_eV": 3.38}, "fit": "3 cells of ZnS(110) on 2 of OsSb₂(110), with [1-1-2] along [001], in 57.8 Å² and 120 atoms; the film is strained by −1.9% and −3.6% in the plane and +2.3% along its normal", "values": {"valence_offset_eV": -1.17, "conduction_offset_eV": 1.35, "work_of_separation_J_per_m2": 0.58, "shortest_distance_across_A": 2.62, "interface_dipole_eV": 0.44, "alignment": "straddling (type I), with the lower conduction edge in OsSb₂ and the higher valence edge in OsSb₂"}, "standard_errors": {}, "definitions": {"valence_offset_eV": "The film's valence edge less the substrate's.", "conduction_offset_eV": "The film's conduction edge less the substrate's.", "work_of_separation_J_per_m2": "The energy to part the interface into two relaxed slabs, with the film still strained.", "shortest_distance_across_A": "The shortest distance between an atom of the substrate and one of the film.", "interface_dipole_eV": "How far joining raises the film's levels against the substrate's, from where a common vacuum level puts them."}, "search": ["the learned potential PET-MAD, with D3's dispersion, relaxed 32 placings, and has a work of separation of 0.61 J/m² for this one", "OsSb₂ ends, before relaxing and in one cell of its face, in Sb, Sb at 1.3 Å, Os₂ at 2.0 Å, Sb at 2.8 Å", "ZnS ends, before relaxing and in one cell of its face, in ZnS, ZnS at 1.9 Å"], "other_endings": [], "bonding": "shortest distance across 2.62 Å (Zn–Sb, the film's atom first); contacts within 1.17 times their covalent radii and 0.7 Å of both atoms' shortest: Zn–Sb 3.5 per nm² at 2.62–2.70 Å, S–Sb 1.7 per nm² at 2.67 Å", "structure": {"cell_A": [[6.451, 0.0, 0.0], [0.0, 8.963, 0.0], [0.0, 0.0, 56.0]], "symbols": "Sb Sb Os Os Sb Sb Sb Sb Os Os Sb Sb Sb Sb Os Os Sb Sb Sb Sb Os Os Sb Sb Sb Sb Os Os Sb Sb Sb Sb Os Os Sb Sb Sb Sb Os Os Sb Sb Sb Sb Os Os Sb Sb Sb Sb Os Os Sb Sb Sb Sb Os Os Sb Sb Zn S Zn S Zn S Zn S Zn S Zn S Zn S Zn S Zn S Zn S Zn S Zn S Zn S Zn S Zn S Zn S Zn S Zn S Zn S Zn S Zn S Zn S Zn S Zn S Zn S Zn S Zn S Zn S Zn S Zn S", "substrate_atoms": 60, "positions_from_the_learned_potential_A": [[6.45, 3.89, 7.51], [1.61, 8.83, 8.46], [6.45, 6.88, 9.24], [1.61, 2.43, 9.14], [1.61, 4.96, 10.06], [6.45, 1.86, 11.19], [6.45, 7.96, 11.61], [1.61, 4.85, 12.88], [0.0, 2.89, 13.67], [1.61, 7.37, 13.67], [1.61, 0.92, 14.45], [0.0, 6.82, 15.71], [0.0, 3.97, 16.07], [1.61, 0.9, 17.33], [0.0, 7.9, 18.12], [1.61, 3.42, 18.12], [1.61, 5.93, 18.9], [0.0, 2.87, 20.16], [0.0, 0.02, 20.52], [1.61, 5.92, 21.78], [0.0, 3.95, 22.56], [1.61, 8.43, 22.56], [1.61, 1.98, 23.35], [6.45, 7.86, 24.61], [6.43, 5.02, 24.99], [1.67, 1.86, 26.22], [6.42, 8.93, 26.94], [1.55, 4.43, 27.06], [1.6, 7.02, 27.68], [0.0, 2.96, 28.72], [3.22, 3.89, 7.51], [4.84, 8.83, 8.46], [3.22, 6.88, 9.24], [4.83, 2.43, 9.14], [4.84, 4.96, 10.06], [3.23, 1.86, 11.19], [3.22, 7.96, 11.61], [4.84, 4.85, 12.88], [3.23, 2.89, 13.67], [4.84, 7.37, 13.67], [4.84, 0.92, 14.45], [3.23, 6.82, 15.71], [3.23, 3.97, 16.07], [4.84, 0.9, 17.33], [3.23, 7.9, 18.12], [4.84, 3.42, 18.12], [4.84, 5.93, 18.9], [3.23, 2.87, 20.16], [3.23, 0.02, 20.52], [4.84, 5.92, 21.78], [3.23, 3.95, 22.56], [4.84, 8.43, 22.56], [4.84, 1.98, 23.35], [3.24, 7.81, 24.61], [3.24, 4.96, 25.02], [4.8, 1.9, 26.19], [3.31, 8.83, 26.96], [4.87, 4.39, 27.07], [4.91, 6.98, 28.1], [3.17, 4.23, 29.0], [5.14, 0.34, 47.9], [0.65, 1.19, 48.49], [1.58, 0.56, 46.49], [3.78, 1.26, 46.36], [4.83, 0.55, 44.42], [4.87, 7.22, 44.48], [1.59, 0.55, 42.52], [3.78, 1.25, 42.52], [4.82, 0.55, 40.58], [0.55, 1.25, 40.57], [1.59, 0.55, 38.63], [3.78, 1.25, 38.63], [4.82, 0.55, 36.69], [4.85, 7.23, 36.69], [1.61, 0.54, 34.77], [3.8, 1.23, 34.72], [4.81, 0.53, 32.73], [4.82, 7.21, 32.73], [1.89, 0.38, 31.18], [3.91, 1.2, 30.7], [0.84, 3.32, 47.9], [2.8, 4.18, 48.49], [3.73, 3.55, 46.49], [5.93, 4.24, 46.36], [0.53, 3.53, 44.42], [0.57, 1.24, 44.48], [3.75, 3.54, 42.52], [5.93, 4.24, 42.52], [0.52, 3.54, 40.58], [2.7, 4.24, 40.57], [3.75, 3.54, 38.63], [5.93, 4.24, 38.63], [0.52, 3.54, 36.69], [0.55, 1.25, 36.69], [3.8, 3.51, 34.84], [5.95, 4.25, 34.77], [0.59, 3.53, 32.88], [0.57, 1.24, 32.81], [3.96, 3.38, 31.31], [6.04, 4.31, 31.0], [2.99, 6.31, 47.9], [4.95, 7.17, 48.49], [5.88, 6.54, 46.49], [1.63, 7.23, 46.36], [2.68, 6.52, 44.42], [2.72, 4.23, 44.48], [5.9, 6.53, 42.52], [1.63, 7.23, 42.52], [2.67, 6.53, 40.58], [4.85, 7.23, 40.57], [5.9, 6.53, 38.63], [1.63, 7.23, 38.63], [2.67, 6.53, 36.69], [2.7, 4.24, 36.69], [5.87, 6.55, 34.71], [1.62, 7.22, 34.71], [2.6, 6.55, 32.7], [2.74, 4.27, 32.96], [5.77, 6.63, 30.68], [1.59, 7.19, 30.68]], "relaxed_positions_A": [[6.45, 3.89, 7.51], [1.61, 8.83, 8.46], [6.45, 6.88, 9.24], [1.61, 2.43, 9.14], [1.61, 4.96, 10.06], [6.45, 1.86, 11.19], [6.45, 7.96, 11.61], [1.61, 4.85, 12.88], [0.0, 2.89, 13.67], [1.61, 7.37, 13.67], [1.61, 0.92, 14.45], [0.0, 6.82, 15.71], [0.0, 3.97, 16.07], [1.61, 0.9, 17.33], [0.0, 7.9, 18.12], [1.61, 3.42, 18.12], [1.61, 5.93, 18.9], [0.0, 2.87, 20.16], [0.0, 0.02, 20.52], [1.61, 5.92, 21.78], [0.0, 3.95, 22.56], [1.61, 8.43, 22.56], [1.61, 1.98, 23.35], [6.45, 7.86, 24.6], [6.42, 5.02, 24.98], [1.67, 1.83, 26.25], [6.36, 8.91, 26.92], [1.57, 4.43, 27.01], [1.62, 7.04, 27.59], [-0.0, 3.06, 28.75], [3.22, 3.89, 7.51], [4.84, 8.83, 8.46], [3.22, 6.88, 9.24], [4.83, 2.43, 9.14], [4.84, 4.96, 10.06], [3.23, 1.86, 11.19], [3.22, 7.96, 11.61], [4.84, 4.85, 12.88], [3.23, 2.89, 13.67], [4.84, 7.37, 13.67], [4.84, 0.92, 14.45], [3.23, 6.82, 15.71], [3.23, 3.97, 16.07], [4.84, 0.9, 17.33], [3.23, 7.9, 18.12], [4.84, 3.42, 18.12], [4.84, 5.93, 18.9], [3.23, 2.87, 20.16], [3.23, 0.02, 20.52], [4.84, 5.92, 21.78], [3.23, 3.95, 22.56], [4.84, 8.43, 22.56], [4.84, 1.98, 23.35], [3.25, 7.82, 24.61], [3.24, 4.95, 25.01], [4.83, 1.93, 26.19], [3.4, 8.84, 26.94], [4.87, 4.4, 27.06], [4.9, 6.97, 28.15], [3.17, 4.5, 29.01], [5.08, 0.41, 47.92], [0.6, 1.27, 48.52], [1.53, 0.64, 46.51], [3.72, 1.33, 46.38], [4.78, 0.62, 44.45], [4.82, 7.29, 44.5], [1.54, 0.63, 42.54], [3.72, 1.33, 42.54], [4.77, 0.63, 40.6], [0.5, 1.33, 40.6], [1.54, 0.63, 38.66], [3.72, 1.33, 38.66], [4.77, 0.63, 36.72], [4.8, 7.3, 36.71], [1.55, 0.62, 34.79], [3.75, 1.3, 34.74], [4.74, 0.63, 32.72], [4.75, 7.3, 32.77], [1.81, 0.51, 31.16], [3.85, 1.3, 30.69], [0.78, 3.4, 47.92], [2.75, 4.26, 48.52], [3.68, 3.63, 46.51], [5.87, 4.32, 46.38], [0.48, 3.61, 44.45], [0.52, 1.32, 44.5], [3.69, 3.62, 42.54], [5.88, 4.32, 42.54], [0.47, 3.62, 40.6], [2.65, 4.32, 40.6], [3.69, 3.62, 38.66], [5.88, 4.32, 38.66], [0.47, 3.62, 36.72], [0.5, 1.33, 36.71], [3.74, 3.58, 34.85], [5.9, 4.33, 34.8], [0.54, 3.61, 32.9], [0.5, 1.33, 32.83], [3.92, 3.47, 31.31], [6.0, 4.41, 31.0], [2.93, 6.39, 47.92], [4.9, 7.25, 48.52], [5.83, 6.61, 46.51], [1.57, 7.31, 46.38], [2.63, 6.6, 44.45], [2.67, 4.31, 44.5], [5.84, 6.6, 42.54], [1.57, 7.3, 42.54], [2.62, 6.6, 40.6], [4.8, 7.3, 40.6], [5.84, 6.6, 38.66], [1.57, 7.3, 38.66], [2.62, 6.6, 36.72], [2.65, 4.32, 36.71], [5.81, 6.63, 34.73], [1.56, 7.3, 34.75], [2.53, 6.64, 32.72], [2.69, 4.35, 32.97], [5.71, 6.75, 30.72], [1.52, 7.3, 30.73]], "largest_force_eV_per_A": 0.065}, "notes_on_the_results": {"warnings": ["Alone, the slab of OsSb₂ has states deep in its gap, as a face that isn't fully reconstructed does. Its bare levels, the dipole and the work may therefore be far from a real surface's, and so may the line-up where the crystals hardly bond.", "The joined cell has next to no gap in r²SCAN, so the offsets depend on how the states there are filled."]}, "run_times": ["structure search with the learned potential PET-MAD and D3 (120 atoms): 136 s on 16 vCPUs (Intel Xeon).", "r²SCAN+rVV10 potentials and edges of a bulk crystal in our DFT code, 2 runs (2 to 6 atoms): 4 s each on 16 vCPUs (AMD EPYC).", "HSE06 band edges of a bulk crystal in our DFT code, 2 runs (2 to 6 atoms): 9 to 11 s each on 16 vCPUs (AMD EPYC, Intel Xeon).", "r²SCAN+rVV10 relaxation of a slab in our DFT code, 3 runs (60 to 120 atoms): 59 to 408 s each on 16 vCPUs (AMD EPYC).", "r²SCAN+rVV10 single point of a slab in our DFT code, 3 runs (60 to 120 atoms): 31 to 277 s each on 16 vCPUs (AMD EPYC)."]}